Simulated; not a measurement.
{"formula": "Y2Al3Sn4", "space_group": "Cmce", "property": "plasma frequency and Fermi velocity", "method": {"name": "r²SCAN", "program": "The DFT code and BoltzTraP2 26.3.1", "known_error": "In our tests on 28 metals, its plasma frequencies missed the measured ones by 13% in the median and were mostly too high, most of all in the magnets Fe and FeSn, at 1.7 and 2.6 times the measured."}, "notes": ["BoltzTraP2 interpolated the bands from 1555 irreducible k-points. The sums over the Fermi surface are at 300 K, without spin–orbit coupling. The plasma frequency is Drude's, unscreened. All electrons are taken to have one mean free path λ, which isn't calculated. Correlations that make electrons heavier are left out."], "structure": {"cell": {"a": 6.344, "b": 15.449, "c": 8.605}, "sites": [["Y", "8f", 0, 0.1181, 0.4237], ["Al", "4a", 0, 0, 0], ["Al", "8e", 0.25, 0.2802, 0.25], ["Sn", "8e", 0.25, 0.4566, 0.25], ["Sn", "8f", 0, 0.1836, 0.0513]], "relaxed_in": "r²SCAN", "starting_structure": "a guess, made by putting other elements into a known structure and scaling its cell"}, "values": {"plasma_frequency_eV": 3.72, "rms_fermi_velocity_1e5_m_per_s": 6.54, "resistivity_times_mean_free_path_1e-16_ohm_m2": 25.5, "lowest_plasma_frequency_eV": 1.58, "highest_plasma_frequency_eV": 4.75, "resistivity_times_mean_free_path_along_best_axis_1e-16_ohm_m2": 17.7, "resistivity_times_mean_free_path_along_worst_axis_1e-16_ohm_m2": 107}, "ground_state": {"method": "r²SCAN", "program": "dft", "energy_above_hull_meV_per_atom": 127, "magnetic_order": "none"}, "notes_on_the_results": {"notes": ["The plasma frequency is 4.75 eV along a, 4.08 along c and 1.58 along b, with a root mean square of 3.72. On their own k-mesh, these sums have 0.29 states per eV and atom at the Fermi level.", "The resistivity times λ is 17.7 × 10⁻¹⁶ Ω m² along a, 19.3 along c and 107 along b, with a harmonic mean of 25.5."]}, "run_times": {"this_property": ["r²SCAN single point with band energies, 9 runs (18 atoms, 120 k-points): from 14 s (bands at 45 k-points) to 2.5 min (bands at 1,555 k-points) on 16 vCPUs (AMD EPYC), summing to 6.5 min.", "BoltzTraP2, band interpolation and Boltzmann transport, 5 runs (18 atoms, 8 bands): from 2 s (45 irreducible k-points) to 11 s (1,555 irreducible k-points) on 4 vCPUs (AMD EPYC), summing to 25 s.", "Together these used 1.8 vCPU-hours."]}}